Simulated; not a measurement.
{"property": "ideal tensile strength", "host": "In2O3", "host_structure": "bixbyite-type", "load": "tension along [1 1 0]", "series": ["Ideal strengths of bixbyite-type In2O3", "The ideal strength of bixbyite-type crystals in tension along [1 1 0]"], "definition": "The crystal is stretched along [1 1 0], which is z, with its atoms and the other five stresses relaxed. The x axis is along [0 0 1]. The ideal strength is the first peak of the true stress against the engineering strain, along a path that keeps the cell's periodicity and the symmetry that the load leaves. It is an upper bound for a crystal with no defects, and real ones usually fail far below it.", "method": "r²SCAN, PBEsol and RPBE each relaxed the crystal and followed its own path, in VASP 6.6.1 (a patched build), in a cell of 40 atoms with 32 k-points and Gaussian smearing of 0.07 eV. All values are from plane waves to 600 eV and the PAW datasets In_d_GW and O_GW_new. Stresses were corrected for the basis's Pulay stress. An optimiser of ours relaxed whatever the load's symmetry leaves free, until what was left should change the stress by about 1% or 0.02 GPa, though a point, even the peak, can be some 6% high where the crystal is about to give way. The highest point was then nudged, within that symmetry, and relaxed again more tightly. A fall of under 2% or 0.03 GPa isn't counted as a peak. The peak is the highest calculated point, so its strain can be off by half a step, and its stress can be about 2% low. HSE06 is a single point at r²SCAN's peak, on 8 k-points. Its stress is the slope of its energy along that path, with r²SCAN's change to the finer mesh added, so it only estimates its own peak. The runs had no spin. Gaps are those on the k-mesh. There is no spin–orbit coupling, zero-point motion or temperature.", "known_errors": "On the cases calculated so far, the main method missed its check against published measurements, most of them taken from abstracts or at second hand: the limit in tension should be at least the strength of the best whiskers, nanowires and sheets, and was 2.4 times that at the median of 31 axes. But it was over 10% below in 5, mostly fcc metals along [1 1 0], whose measurements are themselves doubtful. Over all, the order was right in 84% of the pairs whose measurements differ by over 30%. In a sample of cases, a finer k-mesh with less smearing moved most peaks by under 1%, but several metals' by up to 7%. Where a curve pauses, the mesh can also decide whether that pause counts as the first peak, and so change the value severalfold. Single points in a second code, our DFT code, on the same structures gave most peak stresses within 2%, and all over 1 GPa within 6%. Where PBEsol's peak was estimated in the same way as HSE06's, as a test, it missed that functional's own by 1% at the median, but by over 10% in a few cases.", "peak_stress_GPa": {"r2SCAN": 16.6, "PBEsol": 15.7, "RPBE": 11.7, "HSE06": 16.1}, "agreement": "The methods span 4.9 GPa, or 33% of their mean size.", "strain_at_the_peak_percent": {"r2SCAN": 15.0, "PBEsol": 15.0, "RPBE": 13.8}, "how_the_path_ends": {"r2SCAN, PBEsol and RPBE": "The stress passes through a smooth peak."}, "earlier_instability": "Whether a distortion that the path forbids sets in earlier wasn't tested.", "peak_stress_over_modulus_under_this_load_r2SCAN": 0.096, "unstrained_crystal": {"space_group": "Ia-3 (206)", "conventional_cell_to_which_the_indices_refer": {"r2SCAN": {"a_ang": 10.159}, "PBEsol": {"a_ang": 10.159}, "RPBE": {"a_ang": 10.379}}, "modulus_under_this_load_from_the_elastic_constants_r2SCAN_GPa": 173, "the_same_from_a_parabola_through_the_path's_first_three_points_r2SCAN_GPa": 175, "structure_r2SCAN": {"cell_ang": [[5.079, -7.183, 0.0], [5.079, 7.183, 0.0], [-5.079, 0.0, 7.183]], "atoms_ang": ["In 2.540 0.000 3.592", "In 2.540 -3.592 0.000", "In -2.540 0.000 3.592", "In 2.540 3.592 0.000", "In 2.540 3.348 3.348", "In 7.619 0.244 0.244", "In 0.000 -1.552 5.144", "In 0.000 5.144 5.631", "In 4.734 -1.796 1.796", "In 0.345 -5.387 5.387", "In 2.540 -3.348 3.835", "In -2.540 -0.244 6.939", "In 5.079 1.552 2.040", "In 5.079 -5.144 1.552", "In 0.345 1.796 5.387", "In 4.734 5.387 1.796", "O 3.882 1.691 3.913", "O 3.882 1.900 6.861", "O 6.276 -0.322 1.900", "O 6.276 -3.270 1.691", "O 1.571 -0.057 5.548", "O 3.508 -1.636 7.126", "O 1.571 3.649 5.227", "O 3.508 5.227 3.649", "O 3.963 -1.634 3.856", "O 6.196 -0.265 5.226", "O 1.116 -3.327 5.549", "O -1.116 -1.957 6.918", "O 1.197 -1.691 3.270", "O 1.197 -1.900 0.322", "O -1.197 0.322 5.283", "O -1.197 3.270 5.492", "O 3.508 0.057 1.636", "O 1.571 1.636 0.057", "O 3.508 -3.649 1.956", "O 1.571 -5.227 3.535", "O 1.116 1.634 3.327", "O -1.116 0.265 1.957", "O 3.963 3.327 1.634", "O 6.196 1.957 0.265"]}}, "path_r2SCAN": {"columns": ["strain_percent", "stress_GPa", "energy_meV_per_atom", "volume_change_percent", "strain_along_x_percent", "strain_along_y_percent", "the_In–O_bond_that_stretches_most_ang", "gap_eV"], "rows": ["0.0 | -0.01 | 0.0 | 0.0 | 0.0 | 0.0 | 2.136 | 1.65", "1.0 | 1.7 | 0.7 | 0.3 | -0.3 | -0.3 | 2.147 | 1.63", "2.5 | 4.09 | 4.2 | 0.8 | -0.8 | -0.8 | 2.166 | 1.59", "5.0 | 7.75 | 16.0 | 1.7 | -1.7 | -1.5 | 2.201 | 1.52", "7.5 | 10.9 | 34.4 | 2.5 | -2.6 | -2.1 | 2.241 | 1.44", "10.0 | 13.6 | 58.1 | 3.3 | -3.4 | -2.8 | 2.287 | 1.35", "12.5 | 15.6 | 85.9 | 4.2 | -4.2 | -3.4 | 2.354 | 1.27", "15.0 | 16.6 | 116.4 | 5.1 | -4.9 | -3.9 | 2.469 | 1.2", "16.2 | 16.5 | 131.8 | 5.5 | -5.3 | -4.2 | 2.566 | 1.18", "17.5 | 15.4 | 146.6 | 6.1 | -5.5 | -4.5 | 2.719 | 1.18"]}, "path_PBEsol_strain_percent_and_stress_GPa": "0.0 -0.02; 1.0 1.59; 2.5 3.82; 5.0 7.25; 7.5 10.2; 10.0 12.7; 12.5 14.7; 15.0 15.7; 16.2 15.4; 17.5 14.5", "path_RPBE_strain_percent_and_stress_GPa": "0.0 -0.02; 1.0 1.39; 2.5 3.33; 5.0 6.21; 7.5 8.6; 10.0 10.5; 12.5 11.6; 13.8 11.7; 14.4 11.6; 15.0 11.1", "at_the_highest_stress_r2SCAN": {"space_group": "C2/c (15)", "stresses_xx_yy_zz_yz_xz_xy_GPa_tension_positive": [-0.02, 0.01, 16.6, -0.02, 0.0, 0.0], "bonds_in_the_cell_with_their_lengths_unstrained_and_here_ang": ["4 In–O: 2.14 to 2.47", "4 In–O: 2.23 to 2.57", "4 In–O: 2.18 to 2.42", "4 In–O: 2.21 to 2.40", "4 In–O: 2.23 to 2.40", "4 In–O: 2.14 to 2.28", "4 In–O: 2.21 to 2.32", "13 more sets", "4 In–O: 2.23 to 2.12", "4 In–O: 2.21 to 2.10", "4 In–O: 2.18 to 2.07"], "structure": {"cell_ang": [[4.828, -6.904, -0.014], [4.828, 6.904, 0.014], [-4.828, 0.0, 8.261]], "atoms_ang": ["In 2.414 0.000 4.130", "In 2.414 -3.452 -0.007", "In -2.414 0.000 4.130", "In 2.414 3.452 0.007", "In 2.349 3.261 3.809", "In 7.177 0.190 0.329", "In -0.038 -1.514 5.893", "In -0.038 4.966 6.505", "In 4.414 -1.726 2.062", "In 0.147 -5.178 6.185", "In 2.480 -3.261 4.452", "In -2.349 -0.190 7.932", "In 4.866 1.514 2.368", "In 4.866 -4.966 1.755", "In 0.414 1.726 6.199", "In 4.681 5.178 2.076", "O 3.705 1.675 4.461", "O 3.705 1.777 7.937", "O 6.002 -0.297 2.270", "O 6.002 -3.155 1.853", "O 1.609 -0.056 6.247", "O 3.296 -1.584 8.159", "O 1.609 3.508 6.151", "O 3.296 5.036 4.239", "O 3.894 -1.677 4.409", "O 5.850 -0.184 6.103", "O 1.022 -3.268 6.281", "O -0.934 -1.775 7.975", "O 1.123 -1.675 3.799", "O 1.123 -1.777 0.324", "O -1.174 0.297 5.990", "O -1.174 3.155 6.408", "O 3.219 0.056 2.014", "O 1.533 1.584 0.102", "O 3.219 -3.508 2.110", "O 1.533 -5.036 4.021", "O 0.934 1.677 3.852", "O -1.022 0.184 2.157", "O 3.807 3.268 1.980", "O 5.762 1.775 0.285"]}}, "gaps_there_on_HSE06's_mesh_eV": {"HSE06": 2.12, "r2SCAN": 1.21}, "run_times": ["r²SCAN relaxation of the crystal, in VASP (40 atoms): 2,118 s on 32 vCPUs (Intel Xeon).", "r²SCAN relaxations along the path, in VASP, 6 runs (40 atoms): 1,327 to 2,358 s each on 32 vCPUs (AMD EPYC, Intel Xeon).", "HSE06 single point at the peak, in VASP (40 atoms): 9,569 s on 32 vCPUs (Intel Xeon).", "r²SCAN single point at the peak, in VASP (40 atoms): 524 s on 32 vCPUs (AMD EPYC).", "r²SCAN phonons and stiffness of the unstrained crystal, in VASP (40 atoms): 32,089 s on 32 vCPUs (AMD EPYC).", "PBEsol relaxation of the crystal, in VASP (40 atoms): 697 s on 32 vCPUs (AMD EPYC).", "PBEsol relaxations along the path, in VASP, 5 runs (40 atoms): 1,322 to 1,981 s each on 32 vCPUs (AMD EPYC, Intel Xeon).", "RPBE relaxation of the crystal, in VASP (40 atoms): 916 s on 32 vCPUs (AMD EPYC).", "RPBE relaxations along the path, in VASP, 6 runs (40 atoms): 1,300 to 1,980 s each on 32 vCPUs (AMD EPYC, Intel Xeon)."]}